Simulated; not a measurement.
{"material": "C2/c SrSiO₃(10-1) on P-3m1 BaMg₂Bi₂(0001)", "family": "junctions of semiconductors and insulators", "design": {"substrate": "BaMg2Bi2", "film": "SrSiO3", "fit": 1}, "method": "One abrupt interface between two stoichiometric slabs in vacuum, at 0 K, with the film strained to the substrate. Indices are on the axes of each space group's standard setting. Each crystal was relaxed beforehand in r²SCAN+rVV10 in VASP. The learned potential PET-MAD ranked its faces and endings, and with D3 chose the arrangement, and but for magnetic metals and some other magnets set the film's thinning and inner displacements and each slab's far face, which DFT holds as they are. r²SCAN+rVV10 in our DFT code (PAW, 480 eV, dipole correction) relaxed up to 6 Å on each side of the interface, and the same atoms of each slab alone, for up to three pairs of endings. The values are those of the pair with the highest work of separation less the cost of its two cuts, which is the potential's less what the bare slabs gain in DFT. Band edges are those of the unstrained bulk crystals in HSE06, plus any spin–orbit shift, lined up by the atoms' potentials in each slab's middle, and followed to the interface along any field there. The spin–orbit shifts of BaMg₂Bi₂ are HSE06's own, on that build. They're how far the whole zone's edges move, against the mean potential, when the coupling is turned on. The spin–orbit shifts of SrSiO₃ are from r²SCAN in VASP.", "check_against_measurements": {"summary": "The valence offsets were compared with published measurements on 103 pairs, whatever face was measured, and the conduction offsets on 40, many of them derived from measured gaps. They were 0.91 and 0.93 eV off (root mean square). Half of the valence offsets were within 0.38 eV, but 19 missed by over 1 eV, and the worst by 3.9 eV. Sorted afterwards, those with a face that is said to be made neutral by a partly filled plane, or with a warning of a field, did no better than predicting no change, and those with a gap of over 6 eV were about 1.2 eV off. The work and the dipole are unchecked. About a fifth of the library was added after this comparison: most of its magnets, ordered alloys and semimetals, every crystal of over 24 atoms, and those with Pr, Nd or a noble gas.", "properties": {"valence offset": {"bar": "missed, with a mean error in a change of 0.92 eV, against a bar of 0.35 and 1.76 for predicting no change", "least_change_taken_as_resolved": "0.95 eV"}, "conduction offset": {"bar": "missed, with a mean error in a change of 0.70 eV, against a bar of 0.35 and 1.42 for predicting no change", "least_change_taken_as_resolved": "0.95 eV"}}}, "warnings": ["Only those faces of SrSiO₃ that have small cells were tried, so it may have one of lower energy.", "Nothing tests how far the two crystals would react in time, or whether this interface could be grown. Other faces, endings or oxygen contents can give very different values."], "caution": "Some of these results are doubtful; see the notes after them.", "substrate": {"formula": "BaMg2Bi2", "space_group": "P-3m1", "lattice_lengths_A": [4.86, 4.86, 8.248], "face": "(0001)", "cells_in_the_ending": 1, "outer_planes_before_relaxing": "Mg, Bi at 0.9 Å", "on_the_relaxed_bare_face": "each element's outermost atom lies at a depth of 0.0 Å for Mg, 0.6 Å for Bi and 2.9 Å for Ba", "hse06_gap_eV": 0.49, "r2scan_rvv10_gap_without_spin_orbit_coupling_eV": 1.05, "spin_orbit_coupling_included": true, "bare_ionisation_energy_eV": 3.5, "bare_electron_affinity_eV": 3.01}, "film": {"formula": "SrSiO3", "space_group": "C2/c", "lattice_lengths_A": [12.29, 7.119, 10.878], "face": "(10-1)", "cells_in_the_ending": 1, "outer_planes_before_relaxing": "O₂, Sr₂ at 1.0 Å, Si₂O₂ at 1.5 Å, O₄ at 1.7 Å", "on_the_relaxed_bare_face": "each element's outermost atom lies at a depth of 0.0 Å for O, 1.0 Å for Sr and 1.2 Å for Si", "note": "The lattice lengths are the unstrained crystal's, and the bare levels the strained film's.", "hse06_gap_eV": 6.45, "r2scan_rvv10_gap_without_spin_orbit_coupling_eV": 5.24, "spin_orbit_coupling_included": true, "bare_ionisation_energy_eV": 8.07, "bare_electron_affinity_eV": 1.62}, "fit": "2 cells of SrSiO₃(10-1) on 9 of BaMg₂Bi₂(0001), with [111] along [11-20], in 184.1 Å² and 375 atoms; the film is strained by +2.4% and −3.5% in the plane and +0.3% along its normal", "values": {"valence_offset_eV": -5.3, "conduction_offset_eV": 0.66, "work_of_separation_J_per_m2": 0.67, "shortest_distance_across_A": 1.94, "interface_dipole_eV": -0.73, "alignment": "straddling (type I), with the lower conduction edge in BaMg₂Bi₂ and the higher valence edge in BaMg₂Bi₂"}, "standard_errors": {}, "definitions": {"valence_offset_eV": "The film's valence edge less the substrate's.", "conduction_offset_eV": "The film's conduction edge less the substrate's.", "work_of_separation_J_per_m2": "The energy to part the interface into two relaxed slabs, with the film still strained.", "shortest_distance_across_A": "The shortest distance between an atom of the substrate and one of the film.", "interface_dipole_eV": "How far joining raises the film's levels against the substrate's, from where a common vacuum level puts them."}, "search": ["the learned potential PET-MAD, with D3's dispersion, relaxed 32 placings, and has a work of separation of 0.72 J/m² for this one", "BaMg₂Bi₂ ends, before relaxing and in one cell of its face, in Mg, Bi at 0.9 Å", "SrSiO₃ ends, before relaxing and in one cell of its face, in O₂, Sr₂ at 1.0 Å, Si₂O₂ at 1.5 Å, O₄ at 1.7 Å"], "other_endings": [], "bonding": "shortest distance across 1.94 Å (O–Mg, the film's atom first); contacts within 1.17 times their covalent radii and 0.7 Å of both atoms' shortest: O–Mg 2.7 per nm² at 1.94–2.03 Å, Sr–Bi 1.6 per nm² at 3.49–3.78 Å, Sr–Mg 0.5 per nm² at 3.67 Å", "structure": {"cell_A": [[14.581, 0.0, 0.0], [-7.291, 12.628, 0.0], [0.0, 0.0, 57.6]], "symbols": "Mg Bi Ba Bi Mg Mg Bi Ba Bi Mg Mg Bi Ba Bi Mg Mg Bi Ba Bi Mg Mg Bi Ba Bi Mg Mg Bi Ba Bi Mg Mg Bi Ba Bi Mg Mg Bi Ba Bi Mg Mg Bi Ba Bi Mg Mg Bi Ba Bi Mg Mg Bi Ba Bi Mg Mg Bi Ba Bi Mg Mg Bi Ba Bi Mg Mg Bi Ba Bi Mg Mg Bi Ba Bi Mg Mg Bi Ba Bi Mg Mg Bi Ba Bi Mg Mg Bi Ba Bi Mg Mg Bi Ba Bi Mg Mg Bi Ba Bi Mg Mg Bi Ba Bi Mg Mg Bi Ba Bi Mg Mg Bi Ba Bi Mg Mg Bi Ba Bi Mg Mg Bi Ba Bi Mg Mg Bi Ba Bi Mg Mg Bi Ba Bi Mg O O Sr Sr Si Si O O O O O O Sr Sr Si Si O O O O O O O O Si Si Sr Sr O O O O Sr Sr Si Si O O O O O O Sr Sr Si Si O O O O O O O O Si Si Sr Sr O O O O Sr Sr Si Si O O O O O O Sr Sr Si Si O O O O O O O O Si Si Sr Sr O O O O Sr Sr Si Si O O O O O O Sr Sr Si Si O O O O O O O O Si Si Sr Sr O O O O Sr Sr Si Si O O O O O O Sr Sr Si Si O O O O O O O O Si Si Sr Sr O O O O Sr Sr Si Si O O O O O O Sr Sr Si Si O O O O O O O O Si Si Sr Sr O O O O Sr Sr Si Si O O O O O O Sr Sr Si Si O O O O O O O O Si Si Sr Sr O O O O Sr Sr Si Si O O O O O O Sr Sr Si Si O O O O O O O O Si Si Sr Sr O O", "substrate_atoms": 135, "positions_from_the_learned_potential_A": [[2.43, 1.41, 7.05], [-0.0, 2.81, 7.6], [0.0, 0.0, 9.9], [2.43, 1.4, 12.11], [0.0, 2.81, 13.04], [2.43, 1.4, 15.05], [0.0, 2.81, 15.98], [0.0, 0.0, 18.17], [2.43, 1.4, 20.35], [0.0, 2.81, 21.29], [2.43, 1.4, 23.3], [0.0, 2.81, 24.23], [7.29, 12.56, 26.4], [2.5, 1.49, 28.16], [0.12, 2.76, 28.87], [-0.0, 5.61, 7.05], [-2.43, 7.02, 7.6], [-2.43, 4.21, 9.9], [0.0, 5.61, 12.11], [-2.43, 7.02, 13.04], [0.0, 5.61, 15.05], [-2.43, 7.02, 15.98], [-2.43, 4.21, 18.17], [0.0, 5.61, 20.35], [-2.43, 7.02, 21.29], [0.0, 5.61, 23.3], [-2.43, 7.02, 24.23], [11.94, 4.2, 26.5], [-0.13, 5.5, 28.23], [-2.34, 6.86, 29.66], [-2.43, 9.82, 7.05], [-4.86, 11.23, 7.6], [-4.86, 8.42, 9.9], [-2.43, 9.82, 12.11], [-4.86, 11.22, 13.04], [-2.43, 9.82, 15.05], [-4.86, 11.22, 15.98], [-4.86, 8.42, 18.17], [-2.43, 9.82, 20.35], [-4.86, 11.22, 21.29], [-2.43, 9.82, 23.3], [-4.86, 11.22, 24.23], [9.71, 8.33, 26.68], [-2.4, 9.71, 28.65], [-4.48, 11.62, 29.38], [7.29, 1.41, 7.05], [4.86, 2.81, 7.6], [4.86, 0.0, 9.9], [7.29, 1.4, 12.11], [4.86, 2.81, 13.04], [7.29, 1.4, 15.05], [4.86, 2.81, 15.98], [4.86, 0.0, 18.17], [7.29, 1.4, 20.35], [4.86, 2.81, 21.29], [7.29, 1.4, 23.3], [4.86, 2.81, 24.23], [-2.39, 12.56, 26.34], [7.21, 1.36, 28.68], [4.77, 2.9, 29.05], [4.86, 5.61, 7.05], [2.43, 7.02, 7.6], [2.43, 4.21, 9.9], [4.86, 5.61, 12.11], [2.43, 7.02, 13.04], [4.86, 5.61, 15.05], [2.43, 7.02, 15.98], [2.43, 4.21, 18.17], [4.86, 5.61, 20.35], [2.43, 7.02, 21.29], [4.86, 5.61, 23.3], [2.43, 7.02, 24.23], [2.46, 4.31, 26.29], [4.59, 5.72, 28.8], [1.8, 6.93, 29.63], [2.43, 9.82, 7.05], [-0.0, 11.23, 7.6], [0.0, 8.42, 9.9], [2.43, 9.82, 12.11], [0.0, 11.22, 13.04], [2.43, 9.82, 15.05], [0.0, 11.22, 15.98], [0.0, 8.42, 18.17], [2.43, 9.82, 20.35], [0.0, 11.22, 21.29], [2.43, 9.82, 23.3], [0.0, 11.22, 24.23], [-0.0, 8.4, 26.43], [2.49, 9.74, 28.86], [-0.01, 11.1, 29.15], [12.15, 1.41, 7.05], [9.72, 2.81, 7.6], [9.72, 0.0, 9.9], [12.15, 1.4, 12.11], [9.72, 2.81, 13.04], [12.15, 1.4, 15.05], [9.72, 2.81, 15.98], [9.72, 0.0, 18.17], [12.15, 1.4, 20.35], [9.72, 2.81, 21.29], [12.15, 1.4, 23.3], [9.72, 2.81, 24.23], [2.48, 12.61, 26.53], [12.22, 1.42, 28.7], [9.72, 2.62, 29.65], [9.72, 5.61, 7.05], [7.29, 7.02, 7.6], [7.29, 4.21, 9.9], [9.72, 5.61, 12.11], [7.29, 7.02, 13.04], [9.72, 5.61, 15.05], [7.29, 7.02, 15.98], [7.29, 4.21, 18.17], [9.72, 5.61, 20.35], [7.29, 7.02, 21.29], [9.72, 5.61, 23.3], [7.29, 7.02, 24.23], [7.3, 4.31, 26.65], [9.66, 5.54, 29.08], [7.09, 7.11, 29.58], [7.29, 9.82, 7.05], [4.86, 11.23, 7.6], [4.86, 8.42, 9.9], [7.29, 9.82, 12.11], [4.86, 11.22, 13.04], [7.29, 9.82, 15.05], [4.86, 11.22, 15.98], [4.86, 8.42, 18.17], [7.29, 9.82, 20.35], [4.86, 11.22, 21.29], [7.29, 9.82, 23.3], [4.86, 11.22, 24.23], [4.89, 8.45, 26.58], [7.51, 9.98, 28.87], [4.96, 11.25, 29.4], [2.27, 3.34, 50.55], [5.13, 11.0, 50.55], [13.36, 0.33, 49.53], [4.43, 3.16, 49.53], [1.28, 3.33, 49.34], [4.64, 10.14, 49.34], [9.13, 2.41, 49.07], [0.47, 4.77, 49.07], [1.31, 7.32, 48.82], [11.75, 1.85, 48.81], [0.15, 2.23, 49.05], [3.12, 9.71, 49.04], [3.66, 7.29, 47.97], [-1.68, 3.92, 47.97], [10.36, 1.96, 48.07], [0.7, 6.07, 48.07], [5.0, 11.1, 47.97], [2.29, 3.16, 47.97], [7.31, 12.08, 47.37], [4.29, 4.68, 47.38], [9.79, 0.76, 47.18], [-0.62, 6.18, 47.18], [1.9, 5.6, 47.0], [10.57, 3.23, 46.99], [6.21, 11.04, 46.84], [2.85, 4.24, 46.85], [1.24, 1.39, 46.52], [2.94, 11.08, 46.53], [3.5, 8.44, 45.87], [-0.75, 3.22, 45.88], [5.51, 11.08, 45.42], [2.53, 3.61, 45.42], [0.44, 5.38, 44.83], [9.62, 2.09, 44.82], [2.71, 8.39, 44.5], [-1.2, 2.58, 44.5], [-0.28, 1.19, 44.31], [5.65, 3.58, 44.31], [2.78, 12.36, 44.18], [2.23, 0.56, 44.17], [1.6, 7.35, 44.09], [11.9, 2.19, 44.1], [5.21, 12.26, 43.27], [3.39, 2.79, 43.27], [0.94, 0.69, 43.27], [2.2, 11.19, 43.28], [-0.71, 3.6, 43.27], [7.49, 1.96, 43.27], [1.54, 4.54, 42.45], [9.46, 3.38, 42.45], [-6.93, 12.15, 42.37], [4.55, 5.01, 42.38], [3.41, 10.69, 42.24], [1.13, 1.99, 42.24], [0.42, 3.49, 42.05], [7.98, 2.99, 42.05], [2.69, 6.51, 41.72], [11.74, 3.48, 41.73], [12.23, 0.82, 41.11], [4.32, 1.94, 41.12], [-0.37, 3.47, 40.67], [7.54, 2.35, 40.66], [5.52, 4.1, 40.06], [0.12, 0.81, 40.05], [11.44, 0.8, 39.73], [3.88, 1.3, 39.73], [1.16, 6.23, 39.54], [10.73, 2.3, 39.54], [11.5, 4.77, 39.41], [3.67, 5.6, 39.4], [3.03, 12.38, 39.33], [2.4, 0.92, 39.33], [-0.64, 4.66, 38.51], [8.47, 1.51, 38.51], [2.37, 5.73, 38.5], [10.92, 3.6, 38.51], [4.37, 2.33, 38.51], [12.57, 0.69, 38.51], [6.62, 3.26, 37.68], [-0.05, 2.1, 37.68], [1.79, 4.56, 37.6], [9.63, 3.73, 37.61], [12.14, 3.1, 37.48], [2.57, 7.03, 37.47], [5.5, 2.21, 37.28], [13.05, 1.72, 37.28], [4.11, 11.57, 37.0], [2.22, 2.17, 36.99], [-0.78, 5.74, 36.16], [9.38, 0.78, 36.35], [4.71, 2.16, 35.9], [12.62, 1.07, 35.9], [10.69, 2.98, 35.29], [1.66, 5.74, 35.36], [-1.46, 5.88, 34.73], [9.0, 0.15, 34.95], [2.69, 11.43, 34.77], [1.25, 1.07, 34.69], [2.08, 3.51, 34.52], [5.18, 10.81, 34.41], [-2.57, 4.86, 34.19], [3.87, 5.94, 34.32], [4.53, 3.3, 33.82], [13.53, 0.4, 33.79], [3.8, 10.92, 33.62], [1.47, 2.35, 33.61], [9.48, 1.2, 33.78], [-0.21, 5.97, 33.59], [11.78, 2.07, 33.03], [1.28, 7.0, 31.6], [3.14, 9.62, 32.98], [0.11, 2.5, 32.83], [2.7, 1.84, 32.62], [3.89, 12.2, 32.55], [10.59, 1.13, 32.54], [-0.22, 6.91, 32.19], [-1.64, 3.9, 31.99], [3.87, 7.57, 32.06], [9.72, 1.58, 31.3], [-1.44, 6.32, 31.33], [-1.38, 9.65, 50.55], [8.78, 4.68, 50.55], [9.71, 6.64, 49.53], [0.78, 9.47, 49.53], [-2.37, 9.64, 49.34], [8.28, 3.83, 49.34], [5.49, 8.72, 49.07], [-3.17, 11.09, 49.07], [4.95, 1.01, 48.82], [8.11, 8.17, 48.81], [-3.5, 8.54, 49.05], [6.77, 3.4, 49.04], [7.31, 0.98, 47.97], [-5.33, 10.23, 47.97], [6.72, 8.27, 48.07], [-2.95, 12.38, 48.07], [8.65, 4.78, 47.97], [-1.36, 9.48, 47.97], [10.96, 5.77, 47.37], [0.65, 10.99, 47.38], [6.14, 7.08, 47.18], [-4.26, 12.49, 47.18], [-1.74, 11.92, 47.0], [6.92, 9.54, 46.99], [9.86, 4.73, 46.84], [-0.8, 10.56, 46.85], [-2.41, 7.71, 46.52], [6.58, 4.77, 46.53], [7.15, 2.12, 45.87], [-4.39, 9.53, 45.88], [9.16, 4.77, 45.42], [-1.11, 9.93, 45.42], [-3.2, 11.69, 44.83], [5.98, 8.4, 44.82], [6.36, 2.08, 44.5], [-4.84, 8.89, 44.5], [-3.92, 7.51, 44.31], [2.0, 9.89, 44.31], [6.42, 6.05, 44.18], [-1.41, 6.88, 44.17], [5.24, 1.03, 44.09], [8.26, 8.51, 44.1], [8.86, 5.94, 43.27], [-0.26, 9.1, 43.27], [-2.71, 7.01, 43.27], [5.84, 4.88, 43.28], [-4.35, 9.92, 43.27], [3.84, 8.28, 43.27], [-2.11, 10.85, 42.45], [5.81, 9.69, 42.45], [-3.29, 5.84, 42.37], [0.9, 11.32, 42.38], [7.06, 4.38, 42.24], [-2.51, 8.3, 42.24], [-3.22, 9.8, 42.05], [4.33, 9.31, 42.05], [6.33, 0.19, 41.72], [8.09, 9.8, 41.73], [8.58, 7.13, 41.11], [0.68, 8.26, 41.12], [-4.01, 9.78, 40.67], [3.89, 8.66, 40.66], [1.88, 10.42, 40.06], [-3.52, 7.13, 40.05], [7.79, 7.12, 39.73], [0.24, 7.61, 39.73], [-2.49, 12.54, 39.54], [7.08, 8.62, 39.54], [7.86, 11.08, 39.41], [0.02, 11.91, 39.4], [6.68, 6.07, 39.33], [-1.24, 7.23, 39.33], [-4.29, 10.98, 38.51], [4.82, 7.82, 38.51], [-1.27, 12.05, 38.5], [7.28, 9.91, 38.51], [0.72, 8.64, 38.51], [8.92, 7.0, 38.51], [2.97, 9.57, 37.68], [-3.69, 8.41, 37.68], [-1.85, 10.88, 37.6], [5.98, 10.05, 37.61], [8.49, 9.41, 37.48], [6.21, 0.71, 37.47], [1.86, 8.53, 37.28], [9.41, 8.03, 37.28], [7.76, 5.24, 37.0], [-1.43, 8.51, 36.99], [-4.61, 12.21, 36.32], [5.61, 7.03, 36.32], [1.07, 8.48, 35.89], [9.0, 7.36, 35.9], [6.93, 9.25, 35.32], [-2.07, 12.19, 35.31], [-5.34, 12.21, 34.91], [5.3, 6.37, 34.92], [6.28, 5.03, 34.8], [-2.18, 7.38, 34.69], [-1.62, 9.9, 34.62], [8.83, 4.42, 34.62], [-6.44, 11.16, 34.41], [0.26, 12.29, 34.48], [0.85, 9.86, 34.0], [10.01, 6.65, 33.81], [7.51, 4.54, 33.75], [-2.07, 8.7, 33.67], [5.84, 7.46, 33.79], [-4.13, 12.1, 33.77], [8.17, 8.34, 33.17], [5.07, 0.87, 32.74], [6.87, 3.32, 32.97], [-3.43, 8.72, 32.88], [-0.7, 8.4, 32.74], [7.74, 5.84, 32.77], [7.06, 7.34, 32.66], [3.56, 0.43, 32.45], [-5.21, 10.14, 32.27], [7.36, 1.21, 32.18], [6.29, 7.54, 31.3], [-4.19, 12.16, 31.23]], "relaxed_positions_A": [[2.43, 1.41, 7.05], [-0.0, 2.81, 7.6], [0.0, 0.0, 9.9], [2.43, 1.4, 12.11], [0.0, 2.81, 13.04], [2.43, 1.4, 15.05], [0.0, 2.81, 15.98], [0.0, 0.0, 18.17], [2.43, 1.4, 20.35], [0.0, 2.81, 21.29], [2.43, 1.4, 23.3], [0.0, 2.81, 24.23], [7.31, 12.58, 26.36], [2.52, 1.52, 28.2], [0.17, 2.74, 28.96], [-0.0, 5.61, 7.05], [-2.43, 7.02, 7.6], [-2.43, 4.21, 9.9], [0.0, 5.61, 12.11], [-2.43, 7.02, 13.04], [0.0, 5.61, 15.05], [-2.43, 7.02, 15.98], [-2.43, 4.21, 18.17], [0.0, 5.61, 20.35], [-2.43, 7.02, 21.29], [0.0, 5.61, 23.3], [-2.43, 7.02, 24.23], [11.99, 4.18, 26.43], [-0.15, 5.46, 28.31], [-2.34, 6.88, 29.67], [-2.43, 9.82, 7.05], [-4.86, 11.23, 7.6], [-4.86, 8.42, 9.9], [-2.43, 9.82, 12.11], [-4.86, 11.22, 13.04], [-2.43, 9.82, 15.05], [-4.86, 11.22, 15.98], [-4.86, 8.42, 18.17], [-2.43, 9.82, 20.35], [-4.86, 11.22, 21.29], [-2.43, 9.82, 23.3], [-4.86, 11.22, 24.23], [9.73, 8.38, 26.6], [-2.4, 9.71, 28.75], [-4.5, 11.64, 29.36], [7.29, 1.41, 7.05], [4.86, 2.81, 7.6], [4.86, 0.0, 9.9], [7.29, 1.4, 12.11], [4.86, 2.81, 13.04], [7.29, 1.4, 15.05], [4.86, 2.81, 15.98], [4.86, 0.0, 18.17], [7.29, 1.4, 20.35], [4.86, 2.81, 21.29], [7.29, 1.4, 23.3], [4.86, 2.81, 24.23], [-2.4, 12.57, 26.3], [7.21, 1.37, 28.64], [4.79, 2.89, 29.12], [4.86, 5.61, 7.05], [2.43, 7.02, 7.6], [2.43, 4.21, 9.9], [4.86, 5.61, 12.11], [2.43, 7.02, 13.04], [4.86, 5.61, 15.05], [2.43, 7.02, 15.98], [2.43, 4.21, 18.17], [4.86, 5.61, 20.35], [2.43, 7.02, 21.29], [4.86, 5.61, 23.3], [2.43, 7.02, 24.23], [2.44, 4.3, 26.26], [4.55, 5.7, 28.86], [1.77, 6.92, 29.65], [2.43, 9.82, 7.05], [-0.0, 11.23, 7.6], [0.0, 8.42, 9.9], [2.43, 9.82, 12.11], [0.0, 11.22, 13.04], [2.43, 9.82, 15.05], [0.0, 11.22, 15.98], [0.0, 8.42, 18.17], [2.43, 9.82, 20.35], [0.0, 11.22, 21.29], [2.43, 9.82, 23.3], [0.0, 11.22, 24.23], [-0.02, 8.38, 26.41], [2.47, 9.75, 28.97], [-0.02, 11.14, 29.17], [12.15, 1.41, 7.05], [9.72, 2.81, 7.6], [9.72, 0.0, 9.9], [12.15, 1.4, 12.11], [9.72, 2.81, 13.04], [12.15, 1.4, 15.05], [9.72, 2.81, 15.98], [9.72, 0.0, 18.17], [12.15, 1.4, 20.35], [9.72, 2.81, 21.29], [12.15, 1.4, 23.3], [9.72, 2.81, 24.23], [2.47, 12.61, 26.46], [12.26, 1.4, 28.76], [9.72, 2.58, 29.61], [9.72, 5.61, 7.05], [7.29, 7.02, 7.6], [7.29, 4.21, 9.9], [9.72, 5.61, 12.11], [7.29, 7.02, 13.04], [9.72, 5.61, 15.05], [7.29, 7.02, 15.98], [7.29, 4.21, 18.17], [9.72, 5.61, 20.35], [7.29, 7.02, 21.29], [9.72, 5.61, 23.3], [7.29, 7.02, 24.23], [7.3, 4.28, 26.54], [9.66, 5.53, 29.12], [7.09, 7.09, 29.54], [7.29, 9.82, 7.05], [4.86, 11.23, 7.6], [4.86, 8.42, 9.9], [7.29, 9.82, 12.11], [4.86, 11.22, 13.04], [7.29, 9.82, 15.05], [4.86, 11.22, 15.98], [4.86, 8.42, 18.17], [7.29, 9.82, 20.35], [4.86, 11.22, 21.29], [7.29, 9.82, 23.3], [4.86, 11.22, 24.23], [4.86, 8.43, 26.52], [7.51, 10.0, 28.93], [4.95, 11.24, 29.41], [2.31, 3.39, 50.48], [5.18, 11.05, 50.48], [13.4, 0.37, 49.46], [4.47, 3.21, 49.47], [1.32, 3.38, 49.27], [4.68, 10.19, 49.27], [9.18, 2.46, 49.01], [0.52, 4.82, 49.0], [1.35, 7.37, 48.75], [11.8, 1.9, 48.75], [0.19, 2.28, 48.98], [3.17, 9.76, 48.98], [3.71, 7.34, 47.9], [-1.64, 3.96, 47.9], [10.41, 2.0, 48.0], [0.74, 6.12, 48.01], [5.05, 11.14, 47.9], [2.33, 3.21, 47.91], [7.36, 12.13, 47.31], [4.34, 4.73, 47.32], [9.84, 0.81, 47.11], [-0.57, 6.22, 47.11], [1.95, 5.65, 46.93], [10.61, 3.28, 46.93], [6.26, 11.09, 46.78], [2.89, 4.29, 46.78], [1.28, 1.44, 46.45], [2.98, 11.13, 46.46], [3.55, 8.49, 45.81], [-0.7, 3.27, 45.81], [5.56, 11.13, 45.35], [2.58, 3.66, 45.36], [0.49, 5.43, 44.76], [9.67, 2.14, 44.75], [2.76, 8.44, 44.43], [-1.15, 2.62, 44.43], [-0.23, 1.24, 44.24], [5.69, 3.63, 44.25], [2.82, 12.41, 44.11], [2.28, 0.61, 44.1], [1.64, 7.39, 44.03], [11.95, 2.24, 44.03], [5.26, 12.3, 43.21], [3.43, 2.83, 43.21], [0.98, 0.74, 43.2], [2.24, 11.24, 43.21], [-0.66, 3.65, 43.21], [7.53, 2.01, 43.21], [1.58, 4.59, 42.39], [9.5, 3.42, 42.39], [-6.89, 12.2, 42.3], [4.59, 5.06, 42.31], [3.46, 10.74, 42.18], [1.18, 2.04, 42.17], [0.47, 3.54, 41.98], [8.02, 3.04, 41.98], [2.73, 6.55, 41.65], [11.78, 3.53, 41.66], [12.27, 0.87, 41.05], [4.37, 1.99, 41.05], [-0.32, 3.52, 40.6], [7.58, 2.4, 40.6], [5.57, 4.15, 40.0], [0.17, 0.86, 39.98], [11.48, 0.85, 39.66], [3.93, 1.35, 39.67], [1.2, 6.28, 39.47], [10.77, 2.35, 39.48], [11.55, 4.82, 39.35], [3.71, 5.65, 39.34], [3.08, 12.43, 39.26], [2.45, 0.97, 39.27], [-0.6, 4.71, 38.44], [8.51, 1.56, 38.44], [2.42, 5.78, 38.44], [10.97, 3.65, 38.44], [4.41, 2.38, 38.44], [12.61, 0.74, 38.44], [6.66, 3.31, 37.62], [-0.0, 2.15, 37.62], [1.84, 4.61, 37.54], [9.67, 3.78, 37.54], [12.18, 3.15, 37.41], [2.61, 7.07, 37.4], [5.55, 2.26, 37.22], [13.1, 1.77, 37.22], [4.17, 11.61, 36.89], [2.27, 2.22, 36.88], [-0.77, 5.76, 36.16], [9.4, 0.79, 36.32], [4.75, 2.22, 35.84], [12.66, 1.11, 35.84], [10.72, 2.98, 35.21], [1.67, 5.78, 35.28], [-1.47, 5.89, 34.73], [9.01, 0.15, 34.92], [2.68, 11.43, 34.76], [1.25, 1.09, 34.68], [2.11, 3.52, 34.53], [5.2, 10.85, 34.46], [-2.57, 4.87, 34.2], [3.89, 5.95, 34.32], [4.53, 3.36, 33.7], [13.55, 0.41, 33.7], [3.83, 10.91, 33.64], [1.47, 2.38, 33.61], [9.49, 1.19, 33.74], [-0.22, 5.98, 33.59], [11.78, 2.07, 32.97], [1.27, 7.01, 31.62], [3.21, 9.59, 33.03], [0.09, 2.57, 32.87], [2.68, 1.86, 32.6], [3.91, 12.18, 32.56], [10.6, 1.11, 32.49], [-0.24, 6.92, 32.18], [-1.66, 3.9, 31.93], [3.89, 7.58, 31.99], [9.71, 1.51, 31.25], [-1.47, 6.33, 31.35], [-1.33, 9.7, 50.48], [8.82, 4.73, 50.48], [9.76, 6.69, 49.46], [0.83, 9.52, 49.47], [-2.32, 9.69, 49.27], [8.33, 3.88, 49.27], [5.53, 8.77, 49.01], [-3.13, 11.14, 49.0], [5.0, 1.05, 48.75], [8.15, 8.21, 48.75], [-3.45, 8.59, 48.98], [6.81, 3.44, 48.98], [7.35, 1.03, 47.9], [-5.28, 10.28, 47.9], [6.76, 8.32, 48.0], [-2.9, 12.43, 48.01], [8.69, 4.83, 47.9], [-1.31, 9.53, 47.91], [11.0, 5.81, 47.31], [0.69, 11.04, 47.32], [6.19, 7.13, 47.11], [-4.22, 12.54, 47.11], [-1.7, 11.97, 46.93], [6.96, 9.59, 46.93], [9.9, 4.78, 46.78], [-0.75, 10.6, 46.78], [-2.36, 7.75, 46.45], [6.63, 4.82, 46.46], [7.19, 2.17, 45.81], [-4.35, 9.58, 45.81], [9.2, 4.82, 45.35], [-1.07, 9.98, 45.36], [-3.16, 11.74, 44.76], [6.02, 8.45, 44.75], [6.4, 2.13, 44.43], [-4.8, 8.94, 44.43], [-3.88, 7.56, 44.24], [2.05, 9.94, 44.25], [6.47, 6.09, 44.11], [-1.37, 6.92, 44.1], [5.29, 1.08, 44.03], [8.3, 8.56, 44.03], [8.9, 5.99, 43.21], [-0.21, 9.15, 43.21], [-2.66, 7.06, 43.2], [5.89, 4.92, 43.21], [-4.31, 9.97, 43.21], [3.89, 8.33, 43.21], [-2.06, 10.9, 42.39], [5.86, 9.74, 42.39], [-3.24, 5.89, 42.3], [0.95, 11.37, 42.31], [7.1, 4.43, 42.18], [-2.47, 8.35, 42.17], [-3.18, 9.85, 41.98], [4.37, 9.36, 41.98], [6.38, 0.24, 41.65], [8.14, 9.85, 41.66], [8.62, 7.18, 41.05], [0.72, 8.31, 41.05], [-3.97, 9.83, 40.6], [3.93, 8.71, 40.6], [1.92, 10.46, 40.0], [-3.48, 7.18, 39.98], [7.84, 7.16, 39.66], [0.28, 7.66, 39.67], [-2.44, 12.59, 39.47], [7.13, 8.67, 39.48], [7.9, 11.13, 39.35], [0.07, 11.96, 39.34], [6.72, 6.12, 39.26], [-1.2, 7.28, 39.27], [-4.24, 11.03, 38.44], [4.87, 7.87, 38.44], [-1.23, 12.09, 38.44], [7.32, 9.96, 38.44], [0.77, 8.69, 38.44], [8.97, 7.05, 38.44], [3.02, 9.62, 37.62], [-3.65, 8.46, 37.62], [-1.81, 10.92, 37.54], [6.03, 10.09, 37.54], [8.54, 9.46, 37.41], [6.26, 0.76, 37.4], [1.9, 8.58, 37.22], [9.45, 8.08, 37.22], [7.81, 5.28, 36.9], [-1.38, 8.56, 36.89], [-4.6, 12.23, 36.3], [5.65, 7.04, 36.3], [1.11, 8.53, 35.83], [9.03, 7.4, 35.85], [6.96, 9.25, 35.24], [-2.06, 12.23, 35.22], [-5.33, 12.22, 34.88], [5.32, 6.38, 34.89], [6.3, 5.04, 34.77], [-2.19, 7.39, 34.69], [-1.59, 9.92, 34.62], [8.86, 4.45, 34.62], [-6.43, 11.17, 34.39], [0.26, 12.3, 34.46], [0.86, 9.89, 33.86], [10.03, 6.65, 33.73], [7.53, 4.53, 33.73], [-2.07, 8.72, 33.67], [5.86, 7.46, 33.75], [-4.12, 12.14, 33.74], [8.19, 8.34, 33.1], [5.06, 0.91, 32.71], [6.92, 3.27, 33.0], [-3.45, 8.76, 32.91], [-0.72, 8.41, 32.74], [7.74, 5.83, 32.74], [7.07, 7.33, 32.61], [3.55, 0.46, 32.41], [-5.2, 10.16, 32.21], [7.37, 1.18, 32.12], [6.3, 7.53, 31.25], [-4.2, 12.19, 31.2]], "largest_force_eV_per_A": 0.074}, "notes_on_the_results": {"warnings": ["The joined cell has rearranged, moving an atom of O in SrSiO₃ by 1.3 Å, and another search could end elsewhere.", "The comparison with measurements had no search of the whole zone, and took every spin–orbit shift from r²SCAN, so it doesn't test how the edges of BaMg₂Bi₂ are found here."]}, "run_times": ["structure search with the learned potential PET-MAD and D3 (375 atoms): 1,012 s on 16 vCPUs (Intel Xeon).", "r²SCAN+rVV10 potentials and edges of a bulk crystal in our DFT code, 2 runs (5 to 30 atoms): 4 to 16 s each on 16 vCPUs (AMD EPYC).", "HSE06 band edges of a bulk crystal in our DFT code (5 atoms): 9 s on 16 vCPUs (AMD EPYC).", "HSE06 band edges of a bulk crystal in our DFT code (30 atoms): 9 s on 60 vCPUs (AMD EPYC).", "r²SCAN+rVV10 relaxation of a slab in our DFT code (375 atoms): 2,133 s on 60 vCPUs (Intel Xeon).", "r²SCAN+rVV10 single point of a slab in our DFT code (375 atoms): 472 s on 60 vCPUs (Intel Xeon).", "r²SCAN+rVV10 relaxation of a slab in our DFT code, 2 runs (135 to 240 atoms): 316 to 563 s each on 16 vCPUs (Intel Xeon).", "r²SCAN+rVV10 single point of a slab in our DFT code, 2 runs (135 to 240 atoms): 178 to 346 s each on 16 vCPUs (Intel Xeon).", "HSE06 band edges of BaMg₂Bi₂, at listed points and over the zone, in our DFT code (5 atoms): 14 s on 16 vCPUs (Intel Xeon).", "HSE06 band edges of BaMg₂Bi₂ over the zone, without and with spin–orbit coupling, each started from r²SCAN, in our DFT code (5 atoms): 392 s on 16 vCPUs (Intel Xeon).", "HSE06 band edges of SrSiO₃, at listed points and over the zone, in our DFT code (30 atoms): 30 s on 16 vCPUs (AMD EPYC)."]}